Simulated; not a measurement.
{"material": "amorphous La₅₆Si₄₄ oxynitride with 30% N", "family": "silicate, aluminate and oxynitride glasses", "design": {"Al": 0, "Mg": 0, "Sr": 0, "La": 56, "Y": 0, "Sc": 0, "Ta": 0, "Ti": 0, "nitrogen": 30}, "nominal_atomic_percent": {"La": 22.44, "Si": 17.63, "O": 41.95, "N": 17.98}, "method": "One small cell of this glass, which a learned potential quenched from the melt. r²SCAN in the DFT code relaxed the atoms without spin, in a cell whose volume the potential had set, and HSE06 was run on the result. A gap lies between a cell's highest filled and lowest empty levels at Γ, so tail and defect states count. The formation energy is from the elements' crystals and O₂ and N₂ molecules, with no correction. The quench is many orders of magnitude faster than any real melt's, and the glass has no hydrogen or pores, so a deposited film may be denser or lighter. This composition may crystallise, unmix or lose nitrogen when it is really melted.", "check_against_measurements": "None of these values has been checked against measurements.", "atoms_in_the_cell": {"La": 18, "N": 14, "O": 34, "Si": 14}, "shows_crystalline_order": false, "formation_energy_ev_per_atom": -2.798, "r2scan_gap_ev": 3.56, "hse06_gap_ev": 4.514, "relaxation": {"converged": true, "steps": 9, "energy_change_ev": -0.14, "largest_force_left_ev_per_angstrom": 0.073}, "structure_from_the_learned_potential": {"cubic_cell_side_angstrom": 10.599, "positions_angstrom": {"La": [[8.912, 9.807, 4.383], [10.431, 2.739, 4.466], [1.618, 0.432, 6.735], [8.893, 6.04, 4.755], [4.646, 4.861, 10.397], [8.401, 5.083, 9.112], [2.025, 4.226, 7.528], [2.034, 0.163, 2.814], [7.184, 3.291, 6.46], [0.561, 3.625, 0.771], [3.142, 8.259, 9.323], [4.42, 1.084, 10.121], [5.543, 9.53, 2.546], [0.3, 7.383, 1.778], [4.967, 5.608, 4.132], [6.971, 8.617, 9.611], [1.959, 7.184, 5.532], [7.059, 2.657, 2.535]], "N": [[5.025, 6.975, 2.009], [3.973, 1.255, 1.897], [8.414, 2.415, 8.559], [6.228, 6.465, 6.067], [3.711, 0.212, 4.913], [10.278, 0.089, 8.321], [2.203, 3.224, 2.934], [8.122, 0.75, 6.444], [0.116, 4.98, 2.567], [0.636, 8.57, 10.026], [4.815, 2.828, 4.281], [2.653, 6.143, 3.213], [5.865, 9.395, 6.305], [3.622, 5.671, 6.733]], "O": [[8.99, 7.387, 8.925], [5.474, 1.448, 6.6], [4.85, 9.465, 10.558], [10.52, 7.708, 4.138], [3.014, 2.337, 6.424], [9.896, 1.78, 2.32], [2.641, 8.558, 2.023], [1.178, 4.805, 5.054], [0.47, 0.625, 0.351], [3.106, 9.035, 6.875], [9.936, 9.72, 2.095], [7.229, 5.735, 2.862], [8.236, 3.485, 4.376], [10.587, 5.843, 10.133], [7.243, 0.462, 3.095], [2.263, 10.563, 9.183], [2.814, 3.509, 9.643], [5.136, 7.063, 8.652], [10.507, 2.229, 6.815], [2.886, 6.475, 0.45], [8.409, 0.71, 0.309], [6.817, 5.907, 0.188], [7.327, 8.155, 1.33], [8.348, 8.162, 6.076], [6.397, 2.411, 10.554], [8.83, 4.91, 6.799], [0.535, 0.395, 4.646], [6.897, 8.249, 4.07], [4.07, 8.162, 4.629], [5.903, 4.676, 8.115], [8.777, 3.353, 0.378], [6.437, 0.076, 8.613], [4.8, 3.919, 1.962], [1.007, 6.861, 7.882]], "Si": [[3.352, 7.055, 1.93], [9.324, 1.297, 7.616], [7.97, 2.158, 10.147], [6.667, 6.682, 1.644], [9.707, 0.515, 1.316], [6.772, 8.036, 5.699], [0.661, 10.228, 9.584], [3.885, 2.761, 2.756], [5.174, 6.0, 7.352], [0.016, 7.231, 9.153], [4.231, 9.378, 5.69], [4.243, 1.75, 5.467], [6.583, 0.222, 6.998], [1.61, 4.812, 3.396]]}}, "structure_relaxed_by_dft": {"cubic_cell_side_angstrom": 10.599, "positions_angstrom": {"La": [[8.92, 9.818, 4.406], [10.442, 2.719, 4.472], [1.643, 0.456, 6.76], [8.879, 6.034, 4.775], [4.633, 4.833, 10.395], [8.355, 5.071, 9.103], [1.991, 4.272, 7.541], [2.033, 0.155, 2.822], [7.195, 3.277, 6.426], [0.56, 3.632, 0.741], [3.136, 8.202, 9.254], [4.424, 1.032, 10.13], [5.555, 9.549, 2.579], [0.294, 7.381, 1.786], [4.984, 5.652, 4.112], [6.983, 8.612, 9.621], [1.928, 7.2, 5.515], [7.058, 2.688, 2.506]], "N": [[5.019, 6.975, 2.012], [3.989, 1.235, 1.935], [8.477, 2.43, 8.6], [6.236, 6.469, 6.065], [3.688, 0.241, 4.944], [10.301, 0.079, 8.32], [2.213, 3.231, 2.926], [8.101, 0.757, 6.477], [0.154, 5.017, 2.516], [0.645, 8.512, 10.013], [4.816, 2.857, 4.294], [2.65, 6.167, 3.209], [5.849, 9.418, 6.262], [3.619, 5.74, 6.864]], "O": [[8.974, 7.366, 8.919], [5.453, 1.465, 6.616], [4.881, 9.46, 10.584], [10.511, 7.713, 4.14], [3.003, 2.386, 6.416], [9.984, 1.745, 2.308], [2.654, 8.577, 2.006], [1.167, 4.818, 5.022], [0.49, 0.573, 0.343], [3.083, 9.027, 6.858], [9.901, 9.697, 2.095], [7.212, 5.712, 2.85], [8.25, 3.486, 4.362], [0.017, 5.775, 10.046], [7.224, 0.474, 3.119], [2.276, 10.494, 9.199], [2.781, 3.554, 9.641], [5.239, 7.139, 8.644], [10.459, 2.207, 6.776], [2.886, 6.482, 0.432], [8.42, 0.718, 0.343], [6.805, 5.901, 0.189], [7.345, 8.137, 1.343], [8.348, 8.201, 6.105], [6.387, 2.38, 10.53], [8.804, 4.894, 6.787], [0.557, 0.377, 4.662], [6.919, 8.22, 4.079], [4.048, 8.18, 4.613], [5.929, 4.694, 8.129], [8.713, 3.359, 0.443], [6.398, 0.068, 8.611], [4.796, 3.895, 1.943], [0.962, 6.879, 7.828]], "Si": [[3.348, 7.068, 1.911], [9.321, 1.283, 7.634], [7.976, 2.159, 10.168], [6.665, 6.672, 1.64], [9.733, 0.491, 1.313], [6.781, 8.044, 5.709], [0.665, 10.175, 9.587], [3.892, 2.758, 2.768], [5.218, 6.03, 7.385], [10.593, 7.198, 9.121], [4.205, 9.391, 5.682], [4.238, 1.778, 5.477], [6.554, 0.229, 7.002], [1.623, 4.816, 3.376]]}}, "run_times": ["a learned potential's quench at 7 K/ps in LAMMPS, 4 melts to a run, 4 runs (399 to 402 atoms): 3,581 to 3,732 s each on 4 vCPUs (AMD EPYC).", "a learned potential's quench of 6 small cells in LAMMPS (80 atoms): 233 s on 4 vCPUs (AMD EPYC).", "r²SCAN relaxation, 6 runs (80 to 82 atoms): 37 to 78 s each on 16 vCPUs (AMD EPYC, Intel Xeon).", "r²SCAN single point, 6 runs (80 to 82 atoms): 9 to 21 s each on 16 vCPUs (AMD EPYC).", "HSE06 single point, 6 runs (80 to 82 atoms): 62 to 245 s each on 16 vCPUs (AMD EPYC, Intel Xeon)."]}